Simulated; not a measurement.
{"series": "Pairs of F on a site of O with a defect on a site of Hf in polar Hf0.5Zr0.5O2 with its cations ordered, at the charge -1", "what_changes": "the partner", "about": "These values are gathered from the members' own records, and the series may have further members that aren't given here. A pair of members is compared in the methods that have both. The methods disagree on it if two put it in opposite orders, each by more than any stated margin, and it's otherwise too close to tell if one is within that margin. Signs are counted likewise. A percentage is null where the mean size is within the margin. Agreement between methods doesn't show that they're right.", "quantities": [{"quantity": "the relaxation volume with the Fermi level tied to the valence band's edge, in Å³", "methods_and_checks": ["Plane-wave PAW DFT, from supercells' stresses, with each method on its own lattice. Against measurements, and as a share of their mean size, HSE06 missed the volumes of 12 dopants in Si, Ge, GaAs and diamond by 20% on average, the pressure shifts of 16 levels in Si, Ge, GaAs and InP by 19%, and the traceless dipoles of 6 defects in Si and diamond by 26%, with every clear sign right. Most of those levels' shifts are largely the band's own. No other host was checked, and so no oxide or nitride."], "members": [{"member": "Al on a site of Hf", "HSE06": 1.0, "DD-r²SCAN": 1.1, "r²SCAN": 0.9}, {"member": "La on a site of Hf", "HSE06": 16.3, "DD-r²SCAN": 16.6, "r²SCAN": 16.6}, {"member": "Mg on a site of Hf", "HSE06": 0.8, "DD-r²SCAN": 0.7, "r²SCAN": 0.7}, {"member": "Sc on a site of Hf", "HSE06": 3.0, "DD-r²SCAN": 3.3, "HSEsol": 3.2}, {"member": "Si on a site of Hf", "HSE06": 7.6, "DD-r²SCAN": 7.1, "r²SCAN": 7.1}, {"member": "Sr on a site of Hf", "HSE06": 13.3, "DD-r²SCAN": 13.2, "r²SCAN": 13.5}, {"member": "Ti on a site of Hf", "HSE06": 2.5, "DD-r²SCAN": 2.8, "r²SCAN": 1.9}, {"member": "W on a site of Hf", "HSE06": 5.2, "DD-r²SCAN": 5.1, "r²SCAN": 5.1}], "agreement": {"margin": 0.7, "all methods": {"on_each_member's_sign": {"agree": 7, "disagree": 0, "too_close_to_tell": 1}, "on_each_pair's_order": {"agree": 26, "disagree": 0, "too_close_to_tell": 2}}, "DD-r²SCAN against HSE06": {"on_each_member's_sign": {"agree": 7, "disagree": 0, "too_close_to_tell": 1}, "on_each_pair's_order": {"agree": 26, "disagree": 0, "too_close_to_tell": 2}, "mean_difference": 0.025, "mean_absolute_difference_as_percent_of_the_mean_size": 3.6, "mean_absolute_difference_in_changes_between_members_as_percent_of_their_mean_size": 4.8}, "r²SCAN against HSE06": {"on_each_member's_sign": {"agree": 6, "disagree": 0, "too_close_to_tell": 1}, "on_each_pair's_order": {"agree": 20, "disagree": 0, "too_close_to_tell": 1}, "mean_difference": -0.129, "mean_absolute_difference_as_percent_of_the_mean_size": 4.1, "mean_absolute_difference_in_changes_between_members_as_percent_of_their_mean_size": 5.4}}}]}